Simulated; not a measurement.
{"formula": "Gd2Sc2Si2C", "space_group": "I4/mmm", "property": "magnetic ground state among collinear orders", "method": {"name": "r²SCAN", "program": "dft", "known_error": "On compounds whose moments are Gd's in our tests, it told rightly whether a magnet has a net moment or is an antiferromagnet in 74 of 88, and gave a net moment to 14 of the 68 antiferromagnets. Its competing phases and elements may have used any of our builds. Put on one zero, their energies agreed within 0.13 meV per atom in nine of ten, but about one magnetic run in fifty ended in another state."}, "notes": ["The moments are spins alone, and a site's is that within a sphere whose radius is about 0.4 of its atom's shortest bond.", "r²SCAN can choose the wrong magnetic order in a metal."], "caution": "Some of these results are doubtful; see the notes after them.", "structure": {"cell": {"a": 4.395, "c": 15.164}, "sites": [["Gd", "4e", 0, 0, 0.1657], ["Sc", "4c", 0, 0.5, 0], ["Si", "4e", 0, 0, 0.3693], ["C", "2a", 0, 0, 0]], "relaxed_in": "r²SCAN", "starting_structure": "a guess, made by putting other elements into another crystal's structure, and relaxing or resizing it with learned potentials"}, "values": {"magnetic_order": "antiferromagnetic", "kind_of_order_is_decided_in_this_method": true, "net_moment_μB_per_formula_unit": 0.0, "site_moments_μB": {"Gd": [6.98, -6.98], "C": [0.05, -0.05]}, "list_of_orders": [{"order": "the ground state's order (spins opposed in half of the Gd–Gd pairs at 4.02 Å, half at 4.39 Å and none at 5.03 Å)", "energy_meV_per_magnetic_atom": -3.0}, {"order": "spins opposed in half of the Gd–Gd pairs at 4.02 Å, half at 4.39 Å and all at 5.03 Å", "energy_meV_per_magnetic_atom": -2.9}, {"order": "spins opposed in half of the Gd–Gd pairs at 4.02 Å, all at 4.39 Å and all at 5.03 Å", "energy_meV_per_magnetic_atom": -2.4}, {"order": "spins opposed in none of the Gd–Gd pairs at 4.02 Å, none at 4.39 Å and all at 5.03 Å", "energy_meV_per_magnetic_atom": -1.3}, {"order": "parallel spins", "energy_meV_per_magnetic_atom": 0}, {"order": "spins opposed in all of the Gd–Gd pairs at 4.02 Å, none at 4.39 Å and none at 5.03 Å", "energy_meV_per_magnetic_atom": 0.2}]}, "ground_state": {"method": "r²SCAN", "program": "dft", "energy_above_hull_meV_per_atom": 0}, "notes_on_the_results": {"notes": ["By their coarse meshes of k-points, the list's energies can be several meV off.", "Spins are opposed in half of the Gd–Gd pairs at 4.02 Å and in half at 4.39 Å. The spins form (101) layers 1.4 to 2.8 Å apart, two up and two down.", "This is the lowest state found from eight collinear starts. The list's distances and energies, per Gd, are from rougher runs with fewer k-points, on the structure relaxed from parallel spins. With the full k-points, and relaxed only where that promised a gain, this state lies 5.2 meV per Gd below parallel spins. Relaxing this order promised next to no gain, so its structure is the one to which the parallel start relaxed. The list leaves out further states, from +0.7 up."]}}